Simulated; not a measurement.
{"property": "energy of slip along a plane", "host": "Ti", "host_structure": "hcp", "slip": "slip by 1/3[2 -1 -1 0] on (0 0 0 1)", "series": ["The slip by 1/3[2 -1 -1 0] on (0 0 0 1) in hcp crystals", "Slip in hcp Ti"], "definition": "It's the generalised stacking-fault energy: the excess over the perfect crystal, for each unit of area, as the crystal above a plane slips on that below. Its highest value is the unstable fault energy, and isn't a dislocation's Peierls barrier. On the straight path the atoms and the cell relax only along the normal. Its second half mirrors its first. On the free path they also relax sideways, at right angles to the vector. No atom relaxes along the vector, and the plane keeps its smallest cell, so a lower route may exist.", "method": "r²SCAN, with plane waves and PAW, in a leaning periodic cell of 10 atoms with no vacuum, and one slip plane in its 23 Å. The learned potential PET-MAD mapped 121 shifts, up to 1.0 Å to either side of the straight path. Its lowest route gave the free path's starts. The plane waves faded out smoothly about a cutoff of 360 eV, with Gaussian smearing of 0.2 eV, and energies are taken to zero width. It was relaxed on 16×16×2 (generalised) k-points, and its energy is on 29×29×4 (generalised). The DFT code's search for lower electronic states ran on each final structure, and included magnetic ones. PBEsol, RPBE and LDA repeated the highest points as single points on r²SCAN's structures, at 330, 330 and 330 eV. The structures were scaled by 0.989 for PBEsol, 1.011 for RPBE and 0.976 for LDA, which brings the pure host to that functional's own volume. There is no spin–orbit coupling, and no vibration or temperature. Neighbours are listed out to 3.51 Å, or to 1.22 times the nearest one's distance if that is more.", "known_errors": "The energy of slip hasn't been checked against measurements. Cells half as long again moved six curves' tops by 0.3% on average. A search on a wider grid, with about four times the points, found no lower unbroken path for any of 20 curves drawn at random.", "doubts": ["Some of these results are doubtful; see the notes after them."], "geometry_r2SCAN": {"vector_in_the_printed_cells_ang": [-1.468, 2.543, 0.0], "its_length_ang": 2.936, "gap_between_the_atomic_planes_ang": 2.319}, "straight_path": {"highest_energy_mJ_per_m2": {"r2SCAN": 508, "PBEsol": 480, "RPBE": 470, "LDA": 467}, "agreement": "The methods agree on the sign. They span 41, or 9% of their mean size.", "its_share_of_the_vector": 0.5, "steepest_slope_r2SCAN_GPa": 6.97, "curve_r2SCAN": {"share_of_the_vector": [0.1, 0.2, 0.3, 0.4, 0.5], "energy_mJ_per_m2": [85.6, 276, 402, 480, 508], "restoring_stress_GPa": [5.14, 6.0, 3.1, 1.69, 0.0], "expansion_along_the_normal_ang": [0.01, 0.04, 0.09, 0.11, 0.12], "largest_moment_muB": [0.0, 0.0, 0.3, 0.22, 0.0], "shortest_distance_across_the_plane_ang": ["Ti–Ti 2.76", "Ti–Ti 2.71", "Ti–Ti 2.68", "Ti–Ti 2.68", "Ti–Ti 2.68"]}, "at_the_highest_point_r2SCAN": {"on_the_coarser_mesh_mJ_per_m2": 510, "nearest_inequivalent_atoms": [{"element": "Ti", "height_ang": -3.51, "neighbours_ang": "3 Ti at 2.806, 3 Ti at 2.903, 6 Ti at 2.936"}, {"element": "Ti", "height_ang": -1.27, "neighbours_ang": "1 Ti at 2.683, 3 Ti at 2.806, 6 Ti at 2.936, 2 Ti at 3.392"}], "cell_ang": [[2.936, 0.0, 0.0], [1.468, 2.543, 0.0], [-0.734, 1.271, 23.316]], "atoms_ang": ["Ti 1.468 0.848 1.196", "Ti 2.936 1.695 3.509", "Ti 1.468 0.848 5.866", "Ti 2.936 1.695 8.103", "Ti 0.734 2.119 10.649", "Ti 2.202 2.966 12.885", "Ti 0.734 2.119 15.242", "Ti 2.202 2.966 17.555", "Ti 0.734 2.119 19.870", "Ti 2.202 2.966 22.198"]}}, "free_path": {"highest_energy_mJ_per_m2": {"r2SCAN": 449, "PBEsol": 403, "RPBE": 387, "LDA": 396}, "agreement": "The methods agree on the sign. They span 62, or 15% of their mean size.", "its_share_of_the_vector": 0.36, "curve_r2SCAN": {"share_of_the_vector": [0.1, 0.2, 0.3, 0.36, 0.4, 0.5, 0.6, 0.7, 0.8, 0.9], "energy_mJ_per_m2": [85.4, 275, 393, 449, 406, 343, 406, 393, 275, 85.4], "restoring_stress_GPa": [5.09, 6.0, 2.21, -2.88, -3.25, 0.0, 3.25, -2.21, -6.0, -5.09], "expansion_along_the_normal_ang": [0.01, 0.04, 0.1, 0.08, 0.08, 0.08, 0.08, 0.1, 0.04, 0.01], "move_to_the_side_ang": [-0.02, -0.06, -0.37, -0.83, -0.84, -0.85, -0.84, -0.37, -0.06, -0.02], "largest_moment_muB": [0.0, 0.0, 0.52, 0.0, 0.0, 0.0, 0.0, 0.52, 0.0, 0.0], "shortest_distance_across_the_plane_ang": ["Ti–Ti 2.76", "Ti–Ti 2.72", "Ti–Ti 2.77", "Ti–Ti 2.77", "Ti–Ti 2.79", "Ti–Ti 2.89", "Ti–Ti 2.79", "Ti–Ti 2.77", "Ti–Ti 2.72", "Ti–Ti 2.76"]}, "at_the_highest_point_r2SCAN": {"on_the_coarser_mesh_mJ_per_m2": 451, "nearest_inequivalent_atoms": [{"element": "Ti", "height_ang": -3.5, "neighbours_ang": "2 Ti at 2.855, 1 Ti at 2.863, 3 Ti at 2.891, 6 Ti at 2.936"}, {"element": "Ti", "height_ang": -1.2, "neighbours_ang": "1 Ti at 2.770, 2 Ti at 2.855, 1 Ti at 2.863, 6 Ti at 2.936, 1 Ti at 2.953, 1 Ti at 3.176"}], "cell_ang": [[2.936, 0.0, 0.0], [1.468, 2.543, 0.0], [0.192, 1.331, 23.275]], "atoms_ang": ["Ti 1.365 0.788 1.109", "Ti 2.831 1.634 3.419", "Ti 1.364 0.788 5.761", "Ti 2.840 1.640 8.062", "Ti 1.550 2.115 10.466", "Ti 3.024 2.966 12.768", "Ti 1.559 2.120 15.110", "Ti 3.025 2.967 17.420", "Ti 1.557 2.119 19.742", "Ti 3.025 2.967 22.062"]}}, "perfect_crystal_r2SCAN": {"space_group": "P6_3/mmc (194)", "unstrained_cell_to_which_the_indices_refer": {"a_ang": 2.936, "b_ang": 2.936, "c_ang": 4.639, "alpha": 90.0, "beta": 90.0, "gamma": 120.0}, "bulk_modulus_at_fixed_shape_and_sites_GPa": 117, "atoms": [{"element": "Ti", "neighbours_ang": "6 Ti at 2.873, 6 Ti at 2.936"}]}, "notes_on_the_results": {"doubts": ["r²SCAN gave atoms moments of up to 0.52 μB, though the host isn't a magnet. It tends to overstate metals' magnetism.", "The free path has a cusp or a jump between two of its points, so its true top may lie between them."]}, "run_times": ["r²SCAN relaxation of the perfect crystal, in the DFT code (2 atoms): 17 s on 8 vCPUs (AMD EPYC).", "a search of paths of slip on the learned potential PET-MAD (6 atoms): 20 s on 16 vCPUs (AMD EPYC).", "r²SCAN single points of the perfect crystal, in the DFT code (10 atoms): 76 s on 8 vCPUs (AMD EPYC).", "r²SCAN relaxations and single points along a slip, in the DFT code, 4 runs (10 atoms): 692 to 7,015 s each on 16 vCPUs (AMD EPYC, Intel Xeon).", "PBEsol search for the perfect crystal's volume, in the DFT code (2 atoms): 5 s on 8 vCPUs (AMD EPYC).", "PBEsol single points on r²SCAN's structures, in the DFT code (10 atoms): 421 s on 16 vCPUs (Intel Xeon).", "RPBE search for the perfect crystal's volume, in the DFT code (2 atoms): 7 s on 8 vCPUs (AMD EPYC).", "RPBE single points on r²SCAN's structures, in the DFT code (10 atoms): 326 s on 16 vCPUs (Intel Xeon).", "LDA search for the perfect crystal's volume, in the DFT code (2 atoms): 5 s on 8 vCPUs (AMD EPYC).", "LDA single points on r²SCAN's structures, in the DFT code (10 atoms): 354 s on 16 vCPUs (Intel Xeon)."]}